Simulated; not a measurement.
{"material": "amorphous Al₄₀Y₃₇Si₂₃ oxide", "family": "silicate, aluminate and oxynitride glasses", "design": {"Al": 40, "Mg": 0, "Sr": 0, "La": 0, "Y": 37, "Sc": 0, "Ta": 0, "Ti": 0, "nitrogen": 0}, "nominal_atomic_percent": {"Al": 15.3, "Y": 14.15, "Si": 8.79, "O": 61.76}, "method": "One small cell of this glass, which a learned potential quenched from the melt. r²SCAN in the DFT code relaxed the atoms without spin, in a cell whose volume the potential had set, and HSE06 was run on the result. A gap lies between a cell's highest filled and lowest empty levels at Γ, so tail and defect states count. The formation energy is from the elements' crystals and O₂ and N₂ molecules, with no correction. The quench is many orders of magnitude faster than any real melt's, and the glass has no hydrogen or pores, so a deposited film may be denser or lighter. This composition may crystallise or unmix when it is really melted.", "check_against_measurements": "None of these values has been checked against measurements.", "atoms_in_the_cell": {"Al": 12, "O": 50, "Si": 7, "Y": 12}, "shows_crystalline_order": false, "formation_energy_ev_per_atom": -3.359, "r2scan_gap_ev": 4.238, "hse06_gap_ev": 5.311, "relaxation": {"converged": true, "steps": 5, "energy_change_ev": -0.077, "largest_force_left_ev_per_angstrom": 0.037}, "structure_from_the_learned_potential": {"cubic_cell_side_angstrom": 10.171, "positions_angstrom": {"Al": [[2.791, 6.372, 8.654], [8.59, 0.743, 6.213], [4.064, 1.82, 1.611], [0.762, 5.707, 1.05], [4.579, 0.118, 7.378], [1.272, 1.49, 6.731], [2.197, 3.543, 9.379], [4.556, 7.368, 1.093], [8.264, 8.355, 6.026], [0.141, 5.967, 6.942], [5.471, 7.827, 7.161], [4.354, 5.07, 2.976]], "O": [[6.175, 8.081, 0.972], [3.639, 4.68, 8.477], [3.373, 7.795, 9.918], [3.84, 7.076, 7.314], [7.226, 5.196, 9.902], [1.952, 2.731, 7.773], [0.617, 2.894, 10.067], [8.857, 0.658, 9.866], [1.705, 5.308, 9.793], [7.145, 1.68, 5.742], [8.046, 7.781, 3.254], [3.739, 8.099, 2.455], [3.437, 2.812, 0.246], [5.763, 9.288, 8.255], [4.416, 9.241, 5.956], [1.442, 7.104, 4.587], [4.797, 3.373, 2.644], [2.229, 9.661, 4.196], [4.594, 5.625, 1.237], [8.437, 9.534, 7.311], [9.698, 1.971, 6.765], [8.733, 9.704, 4.873], [2.362, 1.552, 2.492], [5.411, 6.261, 3.808], [7.119, 0.01, 2.832], [4.494, 0.858, 3.546], [5.736, 3.923, 5.916], [6.891, 2.871, 8.204], [4.165, 0.116, 0.617], [2.39, 1.832, 5.293], [5.958, 1.923, 0.999], [9.402, 4.885, 1.571], [0.073, 7.332, 0.961], [9.047, 6.817, 6.037], [1.729, 5.854, 2.509], [1.367, 5.066, 6.043], [6.558, 6.332, 7.562], [1.188, 7.121, 7.87], [4.796, 1.816, 7.05], [3.159, 9.968, 8.345], [6.578, 7.974, 5.673], [7.743, 4.346, 3.605], [8.409, 7.385, 9.184], [9.832, 9.661, 2.497], [3.091, 4.814, 4.28], [0.957, 9.955, 7.016], [9.051, 5.068, 7.968], [1.547, 9.686, 0.278], [9.061, 2.425, 2.627], [0.236, 4.437, 3.964]], "Si": [[3.069, 9.491, 9.885], [7.787, 6.0, 8.586], [2.87, 0.956, 3.953], [8.464, 9.355, 3.27], [9.212, 4.012, 2.958], [1.544, 5.466, 4.251], [6.207, 2.599, 6.748]], "Y": [[8.052, 6.787, 1.238], [6.625, 2.235, 3.189], [3.331, 3.849, 6.357], [5.306, 3.953, 10.034], [9.993, 8.991, 8.897], [5.315, 8.704, 3.828], [0.356, 1.287, 1.334], [6.559, 10.135, 0.118], [6.952, 5.724, 5.17], [1.528, 8.2, 2.592], [2.293, 8.428, 6.188], [9.094, 2.804, 8.744]]}}, "structure_relaxed_by_dft": {"cubic_cell_side_angstrom": 10.171, "positions_angstrom": {"Al": [[2.792, 6.374, 8.661], [8.588, 0.735, 6.215], [4.058, 1.804, 1.587], [0.774, 5.717, 1.05], [4.585, 0.101, 7.359], [1.264, 1.489, 6.733], [2.198, 3.55, 9.38], [4.549, 7.403, 1.092], [8.259, 8.348, 6.029], [0.143, 5.976, 6.944], [5.474, 7.818, 7.171], [4.33, 5.082, 2.974]], "O": [[6.175, 8.093, 0.981], [3.642, 4.674, 8.488], [3.367, 7.807, 9.926], [3.843, 7.091, 7.34], [7.228, 5.192, 9.903], [1.948, 2.735, 7.77], [0.622, 2.891, 10.072], [8.874, 0.659, 9.885], [1.706, 5.309, 9.795], [7.135, 1.654, 5.723], [8.035, 7.787, 3.25], [3.76, 8.114, 2.475], [3.438, 2.804, 0.238], [5.766, 9.289, 8.249], [4.422, 9.232, 5.944], [1.429, 7.096, 4.595], [4.811, 3.404, 2.593], [2.239, 9.663, 4.21], [4.573, 5.658, 1.243], [8.439, 9.526, 7.315], [9.685, 1.972, 6.773], [8.74, 9.695, 4.879], [2.388, 1.56, 2.499], [5.386, 6.253, 3.836], [7.135, 0.019, 2.834], [4.512, 0.869, 3.575], [5.733, 3.897, 5.904], [6.906, 2.844, 8.175], [4.16, 0.113, 0.591], [2.405, 1.823, 5.304], [5.951, 1.903, 0.997], [9.423, 4.904, 1.585], [0.079, 7.342, 0.947], [9.054, 6.823, 6.03], [1.738, 5.864, 2.51], [1.372, 5.065, 6.05], [6.568, 6.315, 7.558], [1.186, 7.137, 7.876], [4.799, 1.804, 7.053], [3.159, 9.935, 8.303], [6.577, 7.96, 5.679], [7.727, 4.357, 3.57], [8.386, 7.39, 9.197], [9.838, 9.657, 2.503], [3.081, 4.793, 4.276], [0.937, 9.959, 7.021], [9.056, 5.083, 7.974], [1.543, 9.713, 0.225], [9.057, 2.438, 2.615], [0.224, 4.44, 3.97]], "Si": [[3.064, 9.496, 9.851], [7.785, 6.0, 8.591], [2.882, 0.952, 3.959], [8.471, 9.35, 3.276], [9.209, 4.02, 2.957], [1.541, 5.456, 4.259], [6.205, 2.575, 6.735]], "Y": [[8.073, 6.782, 1.24], [6.612, 2.244, 3.183], [3.322, 3.835, 6.355], [5.273, 3.976, 10.072], [9.999, 8.982, 8.91], [5.337, 8.737, 3.834], [0.359, 1.278, 1.33], [6.545, 10.117, 0.103], [6.937, 5.708, 5.173], [1.538, 8.182, 2.625], [2.297, 8.439, 6.2], [9.09, 2.805, 8.754]]}}, "run_times": ["a learned potential's quench at 7 K/ps in LAMMPS, 4 melts to a run, 4 runs (400 atoms): 2,540 to 4,407 s each on 4 vCPUs (AMD EPYC, Intel Xeon).", "a learned potential's quench of 6 small cells in LAMMPS (81 atoms): 228 s on 4 vCPUs (AMD EPYC).", "r²SCAN relaxation, 6 runs (81 atoms): 26 to 80 s each on 16 vCPUs (AMD EPYC, Intel Xeon).", "r²SCAN single point, 6 runs (81 atoms): 8 to 11 s each on 16 vCPUs (AMD EPYC, Intel Xeon).", "HSE06 single point, 6 runs (81 atoms): 16 to 37 s each on 16 vCPUs (AMD EPYC, Intel Xeon)."]}